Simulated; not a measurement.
{"material": "R-3m PtCoO₂(01-12) on F-43m BP(111)B", "family": "metals on semiconductors and insulators", "design": {"substrate": "BP", "film": "PtCoO2", "fit": 1}, "method": "One abrupt interface between two stoichiometric slabs in vacuum, at 0 K, with the film strained to the substrate. Indices are on the axes of each space group's standard setting. Each crystal was relaxed beforehand in r²SCAN+rVV10 in VASP. The learned potential PET-MAD ranked its faces and endings, and with D3 chose the arrangement, and but for magnetic metals and some other magnets set the film's thinning and inner displacements and each slab's far face, which DFT holds as they are. r²SCAN+rVV10 in our DFT code (PAW, 480 eV, dipole correction) relaxed up to 6 Å on each side of the interface, and the same atoms of each slab alone, for up to three pairs of endings. The values are those of the pair with the highest work of separation less the cost of its two cuts, which is the potential's less what the bare slabs gain in DFT. Band edges are those of the unstrained bulk crystals in HSE06, plus any spin–orbit shift from r²SCAN in VASP, lined up by the atoms' potentials in each slab's middle, and followed to the interface along any field there.", "check_against_measurements": {"summary": "The barriers were compared with published measurements on 249 pairs, whatever face was measured and with a pair's two barriers related by its measured gap, and were 0.45 eV off for electrons and 0.53 for holes (root mean square), with the largest misses on wide gaps. Their differences between two substrates under one metal beat predicting none, though for electrons only narrowly without the gaps of over 5 eV, but those between two metals on one substrate didn't: they were 0.44 eV off against 0.38, though 70% of those measured at 0.2 eV or more had the right sign. The works were compared with those of 62 pairs, mostly from liquid drops on ceramics or glass and then raised by 28% (the median by which the solid metals' calculated surface energies exceed their liquids' measured surface tensions), and were 0.76 J/m² too high on average, most of all on nitrides, SiC and diamond, and their differences were worse than predicting none (1.04 against 0.54 J/m²). The dipole is unchecked. Where two metals' barriers were calculated to differ by 0.65 eV or more, the measured difference was typically a third of that, so a ranking of metals is the calculation's, and may not hold in real contacts. The 25 electron barriers that were calculated at 0.6 eV or less, with 1.5 eV or more for holes, were 0.5 eV too low on average. About a fifth of the library was added after this comparison: most of its magnets, ordered alloys and semimetals, every crystal of over 24 atoms, and those with Pr, Nd or a noble gas. Eleven electron barriers with those metals, seven of them Cr's, were then 0.77 eV off, or 0.43 without Cr on BN, which was 2.2 eV too low. Three more were stopped unfinished.", "properties": {"electron barrier": {"bar": "missed, with an error in a change of substrate of 0.63 eV, against a bar of 0.40 and 1.31 for predicting no change", "least_change_taken_as_resolved": "0.65 eV"}, "hole barrier": {"bar": "missed, with an error in a change of substrate of 0.80 eV, against a bar of 0.40 and 1.71 for predicting no change", "least_change_taken_as_resolved": "0.8 eV"}}, "failed": {"a barrier's change between two metals on one substrate": "an error of 0.44 eV, against a bar of 0.40 and 0.38 for predicting no change", "work of separation": "an error in a change of 1.04 J/m², against a bar of 0.45 and 0.54 for predicting no change"}}, "warnings": ["Nothing tests how far the two crystals would react in time, or whether this interface could be grown. Other faces, endings or oxygen contents can give very different values."], "caution": "Some of these results are doubtful; see the notes after them.", "substrate": {"formula": "BP", "space_group": "F-43m", "lattice_lengths_A": [4.527, 4.527, 4.527], "face": "(111)B", "cells_in_the_ending": 4, "outer_planes_before_relaxing": "B, P₄ at 2.0 Å, B₄ at 2.6 Å", "on_the_relaxed_bare_face": "each element's outermost atom lies at a depth of 0.0 Å for B and 0.5 Å for P", "hse06_gap_eV": 1.95, "r2scan_rvv10_gap_without_spin_orbit_coupling_eV": 1.38, "spin_orbit_coupling_included": false, "bare_ionisation_energy_eV": 5.73, "bare_electron_affinity_eV": 3.78}, "film": {"formula": "PtCoO2", "space_group": "R-3m", "lattice_lengths_A": [2.815, 2.815, 17.819], "face": "(01-12)", "cells_in_the_ending": 1, "outer_planes_before_relaxing": "O, PtCo at 0.5 Å, O at 1.1 Å, O at 2.4 Å", "on_the_relaxed_bare_face": "each element's outermost atom lies at a depth of 0.0 Å for O, 0.5 Å for Co and 0.5 Å for Pt", "note": "The lattice lengths are the unstrained crystal's, and the bare levels the strained film's.", "bare_work_function_eV": 4.95}, "fit": "4 cells of PtCoO₂(01-12) on 8 of BP(111)B, with [01-1-1] along [10-1], in 71.0 Å² and 224 atoms; the film is strained by +4.0% and −1.5% in the plane and −0.8% along its normal", "values": {"electron_barrier_eV": 1.33, "hole_barrier_eV": 0.62, "work_of_separation_J_per_m2": 2.2, "shortest_distance_across_A": 1.44, "interface_dipole_eV": -0.16}, "standard_errors": {"electron_barrier_eV": 0.06, "hole_barrier_eV": 0.06, "interface_dipole_eV": 0.06}, "definitions": {"electron_barrier_eV": "The substrate's conduction edge less the Fermi level.", "hole_barrier_eV": "The Fermi level less the substrate's valence edge.", "work_of_separation_J_per_m2": "The energy to part the interface into two relaxed slabs, with the film still strained.", "shortest_distance_across_A": "The shortest distance between an atom of the substrate and one of the film.", "interface_dipole_eV": "How far joining raises the film's levels against the substrate's, from where a common vacuum level puts them.", "standard_errors": "Rough allowances for tied endings, a field in a slab, charge in r²SCAN's bands or a semimetal's gap on the k-mesh. They aren't statistical, and leave out the method's own error."}, "search": ["the learned potential PET-MAD, with D3's dispersion, relaxed 32 placings of 2 pairs of endings, and has a work of separation of 2.26 J/m² for this one", "BP(111)B is made neutral by a partly filled outer plane, and ends, before relaxing and in 4 cells of its face, in B, P₄ at 2.0 Å, B₄ at 2.6 Å", "PtCoO₂ ends, before relaxing and in one cell of its face, in O, PtCo at 0.5 Å, O at 1.1 Å, O at 2.4 Å"], "other_endings": ["in the same DFT with BP ending in P₃, B₄ at 0.7 Å, P₄ at 2.6 Å, which ranks 0.29 J/m² behind: electron barrier 1.04 eV, hole barrier 0.91 eV, dipole −0.58 eV and work of separation 1.89 J/m², with a bare ionisation energy of 6.44 eV for BP and O–P nearest across (its joined cell's furthest atom, of B, moved 0.78 Å; less sure, for states deep in a bare slab's gap)"], "bonding": "shortest distance across 1.44 Å (O–B, the film's atom first); contacts within 1.17 times their covalent radii and 0.7 Å of both atoms' shortest: O–B 2.8 per nm² at 1.44–1.45 Å, Pt–B 2.8 per nm² at 2.03 Å, Co–P 4.2 per nm² at 2.31–2.60 Å, Pt–P 2.8 per nm² at 2.67–2.69 Å", "structure": {"cell_A": [[6.402, 0.0, 0.0], [0.0, 11.089, 0.0], [0.0, 0.0, 48.0]], "symbols": "B B B P P P P B B B B P P P P B B B B P P P P B B B B P P P P B B B B P P P P B B B B P P P P B B B B P P P P B B B B P P P P B B B B P P P P B B B B P P P P B B B B P P P P B B B B P P P P B B B B P P P P B B B B P P P P B B B B P P P P B B B B P P P P B B B B P P P P B B B B P P P P B O Co Pt O O Co Pt O O Co Pt O O Co Pt O O Co Pt O O Co Pt O O Co Pt O O Co Pt O O Co Pt O O Co Pt O O Co Pt O O Co Pt O O Co Pt O O Co Pt O O Co Pt O O Co Pt O O Co Pt O O Co Pt O O Co Pt O O Co Pt O", "substrate_atoms": 144, "positions_from_the_learned_potential_A": [[4.85, 2.75, 7.31], [0.0, 0.06, 7.31], [1.55, 2.75, 7.31], [1.67, 0.9, 7.49], [6.4, 3.78, 7.49], [4.74, 0.89, 7.49], [3.2, 3.7, 7.54], [0.0, 3.71, 9.53], [1.61, 0.92, 9.53], [3.2, 3.7, 9.58], [4.8, 0.92, 9.53], [3.2, 1.84, 10.19], [1.6, 4.63, 10.19], [0.0, 1.85, 10.18], [4.81, 4.62, 10.19], [1.6, 4.62, 12.15], [3.2, 1.85, 12.15], [4.8, 4.62, 12.15], [0.0, 1.85, 12.15], [4.8, 2.77, 12.8], [0.0, 0.0, 12.8], [1.6, 2.77, 12.8], [3.2, 0.0, 12.8], [0.0, 0.0, 14.76], [4.8, 2.77, 14.76], [3.2, 0.0, 14.76], [1.6, 2.77, 14.76], [0.0, 3.7, 15.42], [1.6, 0.92, 15.42], [3.2, 3.7, 15.42], [4.8, 0.92, 15.42], [1.6, 0.92, 17.38], [6.4, 3.7, 17.38], [4.8, 0.92, 17.38], [3.2, 3.7, 17.38], [1.6, 4.62, 18.03], [3.2, 1.85, 18.03], [4.8, 4.62, 18.03], [0.0, 1.85, 18.03], [3.2, 1.85, 19.99], [1.6, 4.62, 19.99], [0.0, 1.85, 19.99], [4.8, 4.62, 19.99], [0.0, 0.0, 20.64], [4.8, 2.77, 20.64], [3.2, 0.0, 20.64], [1.6, 2.77, 20.64], [4.8, 2.77, 22.6], [0.0, 0.0, 22.6], [1.6, 2.77, 22.6], [3.2, 0.0, 22.6], [1.6, 0.92, 23.26], [6.4, 3.7, 23.26], [4.8, 0.92, 23.26], [3.2, 3.7, 23.26], [6.39, 3.7, 25.21], [1.61, 0.9, 25.21], [3.19, 3.7, 25.24], [4.8, 0.93, 25.21], [3.19, 1.84, 25.9], [1.57, 4.62, 25.88], [0.02, 1.84, 25.81], [4.79, 4.65, 25.88], [1.54, 4.63, 27.85], [3.2, 1.78, 27.89], [4.78, 4.66, 27.84], [0.02, 1.78, 27.72], [4.84, 2.78, 28.32], [6.37, 11.08, 28.58], [1.59, 2.8, 28.5], [3.12, 11.04, 28.58], [6.31, 2.57, 29.57], [1.65, 8.3, 7.31], [3.2, 5.6, 7.31], [4.75, 8.3, 7.31], [4.87, 6.44, 7.49], [3.2, 9.32, 7.49], [1.53, 6.44, 7.49], [6.4, 9.25, 7.54], [3.2, 9.25, 9.53], [4.81, 6.47, 9.53], [0.0, 9.24, 9.58], [1.6, 6.47, 9.53], [0.0, 7.39, 10.19], [4.8, 10.17, 10.19], [3.21, 7.39, 10.18], [1.61, 10.17, 10.19], [4.8, 10.16, 12.15], [6.4, 7.39, 12.15], [1.6, 10.16, 12.15], [3.2, 7.39, 12.15], [1.6, 8.32, 12.8], [3.2, 5.54, 12.8], [4.8, 8.32, 12.8], [6.4, 5.54, 12.8], [3.2, 5.54, 14.76], [1.6, 8.32, 14.76], [6.4, 5.54, 14.76], [4.8, 8.32, 14.76], [3.2, 9.24, 15.42], [4.8, 6.47, 15.42], [0.0, 9.24, 15.42], [1.6, 6.47, 15.42], [4.8, 6.47, 17.38], [3.2, 9.24, 17.38], [1.6, 6.47, 17.38], [6.4, 9.24, 17.38], [4.8, 10.16, 18.03], [0.0, 7.39, 18.03], [1.6, 10.16, 18.03], [3.2, 7.39, 18.03], [0.0, 7.39, 19.99], [4.8, 10.16, 19.99], [3.2, 7.39, 19.99], [1.6, 10.16, 19.99], [3.2, 5.54, 20.64], [1.6, 8.32, 20.64], [6.4, 5.54, 20.64], [4.8, 8.32, 20.64], [1.6, 8.32, 22.6], [3.2, 5.54, 22.6], [4.8, 8.32, 22.6], [6.4, 5.54, 22.6], [4.8, 6.47, 23.26], [3.2, 9.24, 23.26], [1.6, 6.47, 23.26], [0.0, 9.24, 23.26], [3.19, 9.24, 25.23], [4.81, 6.48, 25.2], [6.39, 9.24, 25.22], [1.6, 6.45, 25.18], [0.04, 7.38, 25.85], [4.79, 10.19, 25.88], [3.19, 7.37, 25.83], [1.58, 10.15, 25.91], [4.75, 10.19, 27.85], [0.08, 7.37, 27.81], [1.57, 10.12, 27.89], [3.19, 7.34, 27.76], [1.68, 8.28, 28.57], [3.12, 5.51, 28.51], [4.84, 8.29, 28.22], [6.36, 5.57, 28.6], [4.67, 8.17, 30.07], [5.06, 1.15, 40.69], [6.2, 10.85, 40.23], [3.14, 1.16, 40.19], [1.11, 1.15, 39.84], [5.86, 10.86, 38.42], [0.67, 1.15, 37.96], [3.86, 10.86, 37.9], [1.87, 10.86, 37.45], [0.19, 1.15, 36.12], [1.4, 10.86, 35.63], [4.6, 1.16, 35.63], [2.6, 1.16, 35.12], [0.94, 10.88, 33.8], [2.17, 1.15, 33.27], [5.34, 10.88, 33.35], [3.36, 10.86, 32.83], [1.76, 1.13, 31.38], [2.98, 10.88, 30.88], [6.13, 1.06, 30.93], [4.15, 1.17, 30.58], [5.06, 3.92, 40.69], [6.2, 2.54, 40.23], [3.14, 3.93, 40.19], [1.11, 3.92, 39.84], [5.86, 2.54, 38.42], [0.67, 3.92, 37.96], [3.86, 2.54, 37.9], [1.87, 2.54, 37.45], [0.19, 3.93, 36.12], [1.4, 2.54, 35.63], [4.6, 3.93, 35.63], [2.61, 3.92, 35.12], [0.96, 2.54, 33.78], [2.17, 3.94, 33.28], [5.39, 2.53, 33.28], [3.38, 2.54, 32.81], [1.76, 3.98, 31.41], [2.98, 2.57, 30.99], [6.11, 3.98, 31.07], [4.16, 3.95, 30.6], [5.06, 6.7, 40.69], [6.2, 5.31, 40.23], [3.14, 6.7, 40.19], [1.11, 6.7, 39.84], [5.86, 5.31, 38.42], [0.67, 6.7, 37.96], [3.86, 5.31, 37.9], [1.87, 5.31, 37.45], [0.19, 6.7, 36.12], [1.4, 5.31, 35.63], [4.6, 6.7, 35.63], [2.6, 6.7, 35.13], [0.94, 5.3, 33.8], [2.14, 6.68, 33.31], [5.34, 5.3, 33.36], [3.36, 5.32, 32.82], [1.67, 6.65, 31.45], [2.99, 5.36, 30.87], [6.14, 6.66, 31.02], [4.16, 6.92, 30.58], [5.06, 9.47, 40.69], [6.2, 8.08, 40.23], [3.14, 9.47, 40.19], [1.11, 9.47, 39.84], [5.86, 8.08, 38.42], [0.67, 9.47, 37.96], [3.86, 8.08, 37.9], [1.87, 8.08, 37.45], [0.19, 9.47, 36.12], [1.4, 8.09, 35.63], [4.6, 9.47, 35.63], [2.6, 9.47, 35.14], [0.93, 8.08, 33.81], [2.15, 9.49, 33.32], [5.34, 8.06, 33.35], [3.32, 8.08, 32.85], [1.65, 9.54, 31.49], [2.67, 8.11, 31.01], [6.12, 9.46, 31.15], [4.12, 9.34, 30.69]], "relaxed_positions_A": [[4.85, 2.75, 7.31], [0.0, 0.06, 7.31], [1.55, 2.75, 7.31], [1.67, 0.9, 7.49], [6.4, 3.78, 7.49], [4.74, 0.89, 7.49], [3.2, 3.7, 7.54], [0.0, 3.71, 9.53], [1.61, 0.92, 9.53], [3.2, 3.7, 9.58], [4.8, 0.92, 9.53], [3.2, 1.84, 10.19], [1.6, 4.63, 10.19], [0.0, 1.85, 10.18], [4.81, 4.62, 10.19], [1.6, 4.62, 12.15], [3.2, 1.85, 12.15], [4.8, 4.62, 12.15], [0.0, 1.85, 12.15], [4.8, 2.77, 12.8], [0.0, 0.0, 12.8], [1.6, 2.77, 12.8], [3.2, 0.0, 12.8], [0.0, 0.0, 14.76], [4.8, 2.77, 14.76], [3.2, 0.0, 14.76], [1.6, 2.77, 14.76], [0.0, 3.7, 15.42], [1.6, 0.92, 15.42], [3.2, 3.7, 15.42], [4.8, 0.92, 15.42], [1.6, 0.92, 17.38], [6.4, 3.7, 17.38], [4.8, 0.92, 17.38], [3.2, 3.7, 17.38], [1.6, 4.62, 18.03], [3.2, 1.85, 18.03], [4.8, 4.62, 18.03], [0.0, 1.85, 18.03], [3.2, 1.85, 19.99], [1.6, 4.62, 19.99], [0.0, 1.85, 19.99], [4.8, 4.62, 19.99], [0.0, 0.0, 20.64], [4.8, 2.77, 20.64], [3.2, 0.0, 20.64], [1.6, 2.77, 20.64], [4.8, 2.77, 22.6], [0.0, 0.0, 22.6], [1.6, 2.77, 22.6], [3.2, 0.0, 22.6], [1.6, 0.92, 23.26], [6.4, 3.7, 23.26], [4.8, 0.92, 23.26], [3.2, 3.7, 23.26], [6.39, 3.7, 25.21], [1.62, 0.9, 25.21], [3.19, 3.7, 25.25], [4.79, 0.93, 25.21], [3.2, 1.84, 25.91], [1.57, 4.62, 25.88], [0.02, 1.83, 25.78], [4.8, 4.64, 25.89], [1.53, 4.63, 27.86], [3.2, 1.8, 27.93], [4.78, 4.64, 27.87], [0.01, 1.77, 27.67], [4.88, 2.76, 28.36], [6.37, 11.1, 28.55], [1.55, 2.78, 28.5], [3.12, 11.05, 28.59], [6.33, 2.61, 29.67], [1.65, 8.3, 7.31], [3.2, 5.6, 7.31], [4.75, 8.3, 7.31], [4.87, 6.44, 7.49], [3.2, 9.32, 7.49], [1.53, 6.44, 7.49], [6.4, 9.25, 7.54], [3.2, 9.25, 9.53], [4.81, 6.47, 9.53], [0.0, 9.24, 9.58], [1.6, 6.47, 9.53], [0.0, 7.39, 10.19], [4.8, 10.17, 10.19], [3.21, 7.39, 10.18], [1.61, 10.17, 10.19], [4.8, 10.16, 12.15], [6.4, 7.39, 12.15], [1.6, 10.16, 12.15], [3.2, 7.39, 12.15], [1.6, 8.32, 12.8], [3.2, 5.54, 12.8], [4.8, 8.32, 12.8], [6.4, 5.54, 12.8], [3.2, 5.54, 14.76], [1.6, 8.32, 14.76], [6.4, 5.54, 14.76], [4.8, 8.32, 14.76], [3.2, 9.24, 15.42], [4.8, 6.47, 15.42], [0.0, 9.24, 15.42], [1.6, 6.47, 15.42], [4.8, 6.47, 17.38], [3.2, 9.24, 17.38], [1.6, 6.47, 17.38], [6.4, 9.24, 17.38], [4.8, 10.16, 18.03], [0.0, 7.39, 18.03], [1.6, 10.16, 18.03], [3.2, 7.39, 18.03], [0.0, 7.39, 19.99], [4.8, 10.16, 19.99], [3.2, 7.39, 19.99], [1.6, 10.16, 19.99], [3.2, 5.54, 20.64], [1.6, 8.32, 20.64], [6.4, 5.54, 20.64], [4.8, 8.32, 20.64], [1.6, 8.32, 22.6], [3.2, 5.54, 22.6], [4.8, 8.32, 22.6], [6.4, 5.54, 22.6], [4.8, 6.47, 23.26], [3.2, 9.24, 23.26], [1.6, 6.47, 23.26], [0.0, 9.24, 23.26], [3.19, 9.24, 25.24], [4.81, 6.47, 25.22], [6.4, 9.24, 25.23], [1.61, 6.45, 25.19], [0.04, 7.38, 25.86], [4.79, 10.19, 25.88], [3.19, 7.37, 25.84], [1.58, 10.15, 25.91], [4.76, 10.19, 27.86], [0.09, 7.37, 27.84], [1.57, 10.13, 27.91], [3.2, 7.34, 27.78], [1.7, 8.29, 28.6], [3.12, 5.5, 28.54], [4.85, 8.29, 28.25], [6.36, 5.57, 28.6], [4.68, 8.18, 30.09], [5.06, 1.18, 40.75], [6.19, 10.88, 40.29], [3.14, 1.18, 40.25], [1.11, 1.18, 39.9], [5.86, 10.88, 38.48], [0.67, 1.18, 38.02], [3.86, 10.88, 37.96], [1.87, 10.88, 37.51], [0.19, 1.18, 36.18], [1.39, 10.88, 35.69], [4.59, 1.18, 35.69], [2.61, 1.18, 35.18], [0.93, 10.9, 33.86], [2.17, 1.17, 33.33], [5.33, 10.89, 33.42], [3.37, 10.87, 32.89], [1.77, 1.15, 31.43], [2.99, 10.91, 30.89], [6.13, 1.08, 30.99], [4.16, 1.2, 30.63], [5.06, 3.95, 40.75], [6.19, 2.56, 40.29], [3.14, 3.95, 40.25], [1.11, 3.95, 39.9], [5.86, 2.57, 38.48], [0.67, 3.95, 38.02], [3.86, 2.57, 37.96], [1.87, 2.57, 37.51], [0.19, 3.95, 36.18], [1.39, 2.57, 35.69], [4.59, 3.95, 35.69], [2.61, 3.95, 35.19], [0.95, 2.56, 33.83], [2.18, 3.97, 33.33], [5.38, 2.55, 33.35], [3.38, 2.56, 32.87], [1.77, 4.0, 31.47], [3.0, 2.59, 31.06], [6.12, 4.0, 31.14], [4.16, 3.97, 30.65], [5.06, 6.72, 40.75], [6.19, 5.34, 40.29], [3.14, 6.73, 40.25], [1.11, 6.72, 39.9], [5.86, 5.34, 38.48], [0.67, 6.72, 38.02], [3.86, 5.34, 37.96], [1.87, 5.34, 37.51], [0.19, 6.72, 36.18], [1.39, 5.34, 35.69], [4.59, 6.73, 35.69], [2.61, 6.73, 35.19], [0.93, 5.32, 33.86], [2.14, 6.71, 33.36], [5.33, 5.34, 33.42], [3.37, 5.35, 32.88], [1.68, 6.66, 31.49], [3.0, 5.38, 30.89], [6.15, 6.66, 31.04], [4.17, 6.93, 30.61], [5.06, 9.49, 40.75], [6.19, 8.11, 40.29], [3.14, 9.5, 40.25], [1.11, 9.5, 39.9], [5.86, 8.11, 38.48], [0.67, 9.5, 38.02], [3.86, 8.11, 37.96], [1.87, 8.11, 37.51], [0.19, 9.5, 36.18], [1.39, 8.11, 35.69], [4.59, 9.5, 35.69], [2.61, 9.5, 35.2], [0.92, 8.1, 33.86], [2.14, 9.51, 33.36], [5.32, 8.08, 33.41], [3.32, 8.1, 32.88], [1.65, 9.56, 31.53], [2.65, 8.13, 31.02], [6.11, 9.46, 31.19], [4.12, 9.36, 30.7]], "largest_force_eV_per_A": 0.079}, "notes_on_the_results": {"known_limit": "Against measurements of liquid metals on crystals with a gap, this method's works of separation did worse than predicting no change. They are those of ideal, clean faces, and can be many times the measured ones, above all on diamond, SiC and nitrides. Our DFT code often warns that a k-mesh, which is shifted off Γ, lacks the crystal's symmetry. For 107 bulk crystals with that warning, the HSE06 gaps were within 0.1 eV of VASP's. Its effect on the slabs is untested. ", "warnings": ["The slab of BP carries a field, by which its levels are put 0.38 eV higher at the interface than in its middle. The values are less sure for that.", "Alone, the slab of BP has states deep in its gap, as a face that isn't fully reconstructed does. Its bare levels, the dipole and the work may therefore be far from a real surface's, and so may the line-up where the crystals hardly bond.", "The joined cell has rearranged, moving an atom of B in BP by 1.9 Å, and another search could end elsewhere.", "Alone, the slab of BP has rearranged, moving an atom of B by 2.2 Å. Its bare levels are that slab's, and the work is measured against it."]}, "run_times": ["structure search with the learned potential PET-MAD and D3 (224 atoms): 1,003 s on 16 vCPUs (AMD EPYC).", "r²SCAN+rVV10 potentials and edges of a bulk crystal in our DFT code (2 atoms): 6 s on 16 vCPUs (Intel Xeon).", "HSE06 band edges of a bulk crystal in our DFT code (2 atoms): 7 s on 16 vCPUs (Intel Xeon).", "r²SCAN+rVV10 relaxation of a slab in our DFT code, 5 runs (80 to 224 atoms): 98 to 1,305 s each on 16 vCPUs (AMD EPYC).", "r²SCAN+rVV10 single point of a slab in our DFT code, 2 runs (224 atoms): 354 to 468 s each on 60 vCPUs (Intel Xeon).", "r²SCAN+rVV10 single point of a slab in our DFT code, 3 runs (80 to 144 atoms): 128 to 218 s each on 16 vCPUs (AMD EPYC, Intel Xeon)."]}